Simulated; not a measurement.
{"formula": "TlSr3RhO6", "space_group": "R-3c", "property": "orbital make-up of the electronic states", "method": {"name": "r²SCAN, with Löwdin's projections of the states", "program": "our DFT code", "known_error": "In our tests on 61 crystals, our DFT code and VASP agreed within 0.05 eV on a centre and 1 point on a share nine times in ten, but another choice of orbitals often changes a share by 10 to 60% of itself, and typically moves a centre by 0.1 eV, or by 0.3 for an early metal's d and 0.7 for a metal's p."}, "notes": ["Our DFT code projects the states on free atoms' orbitals, made orthogonal by Löwdin's method, and our own script averages over energy, so counts and shares are approximate.", "A shell's centre is the mean energy of the middle 80% of its filled states, over all its element's atoms, and its marks are the means around their 10% and 90% points. Its count includes its share of the bonds, so a formally empty shell has one too.", "What a shell has below the lowest energy that is counted, as in the 2s bands of N, O and F, is left out, so its count can be short.", "Energies are from the valence-band top, and states are counted down to −12 eV, or −17 for Tl 6s. A shell may have gaps between its marks, so its centre is a mean and needn't be a level. Weight in a distant band can pull a mark far out, and the centre too.", "The shares of the highest filled and the lowest empty state are means over any states that are degenerate with them. Those within 0.3 eV can differ, since a flatter band nearby can outweigh that state.", "The rest of the states lies in shells that aren't named, such as most elements' outer s, or in no orbital, as between the atoms. Most metals' empty p shells aren't projected on, so their neighbours' counts and shares take in part of that weight.", "The empty d shell of Sr is projected on for the shares, and not for the counts.", "The d shell of Sr is wide enough to take in part of the neighbours' states, so its weight in the filled states can be too high.", "These states are calculated without spin–orbit coupling, which would split Tl 6p."], "caution": "The crystal's structure or ground state is in some doubt; see the notes after the results.", "structure": {"cell": {"a": 9.594, "c": 11.82}, "sites": [["Tl", "6a", 0, 0, 0.25], ["Sr", "18e", 0.3675, 0, 0.25], ["Rh", "6b", 0, 0, 0], ["O", "36f", 0.0206, 0.1774, 0.3917]], "relaxed_in": "r²SCAN", "starting_structure": "a guess, made by putting other elements into another crystal's structure, and relaxing or resizing it with learned potentials"}, "values": {"filled_shells": {"Tl 6s": {"electrons_per_atom": 1.0, "centre_eV": -6.19, "lower_mark_eV": -7.1, "upper_mark_eV": -1.3}, "Tl 6p": {"electrons_per_atom": 0.8, "centre_eV": -3.7, "lower_mark_eV": -5.1, "upper_mark_eV": -0.9}, "Rh 4d": {"electrons_per_atom": 7.3, "centre_eV": -2.44, "lower_mark_eV": -5.1, "upper_mark_eV": -0.2}, "O 2p": {"electrons_per_atom": 5.1, "centre_eV": -3.11, "lower_mark_eV": -5.1, "upper_mark_eV": -1.5}}, "shares_within_0.3_eV_of_the_valence_band_top_percent": {"Rh 4d": 58, "O 2p": 37, "Sr 4d": 2, "Tl 6p": 1, "the rest": 2}, "shares_within_0.3_eV_of_the_conduction_band_bottom_percent": {"O 2p": 38, "Tl 6s": 22, "Rh 4d": 8, "Sr 4d": 5, "the rest": 27}, "shares_of_the_highest_filled_state_percent": {"Rh 4d": 54, "O 2p": 43, "Sr 4d": 1, "the rest": 2}, "shares_of_the_lowest_empty_state_percent": {"O 2p": 34, "Tl 6s": 19, "Rh 4d": 10, "Sr 4d": 5, "the rest": 31}}, "ground_state": {"method": "r²SCAN", "program": "our DFT code", "energy_above_hull_meV_per_atom": 0, "magnetic_order": "none"}, "notes_on_the_results": {"notes": ["The remaining notes are on the crystal's structure and ground state.", "In our tests on compounds of Rh, Ir, Pd, Pt or Au with oxygen or a halogen, so narrow a gap in r²SCAN was typically 45 to 65% narrower than HSE06's, which may itself be too wide."]}, "run_times": {"this_property": ["Our DFT code, r²SCAN single point with density of states, 2 runs (22 atoms, 5×5×5 k-mesh, 8×8×8 k-mesh for the density of states): 15 to 43 s each on 16 vCPUs.", "Of these, the runs added for the analysis of the shells (methods run: r²SCAN) used 11 vCPU-minutes.", "Of these, the runs added for the analysis of the band edges (methods run: r²SCAN) used 4.0 vCPU-minutes.", "A calculation may also rest on runs that weren't added for it."]}}